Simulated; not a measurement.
{"series": "Adsorption of OHx on fluorinated α-Al₂O₃(0001), with 5.1 terminal F and 5.1 bridging F per nm²", "what_changes": "the number of H", "about": "These values are gathered from the members' own records, and the series may have further members that aren't given here. A pair of members is compared in the methods that have both. The methods disagree on it if two put it in opposite orders, each by more than any stated margin, and it's otherwise too close to tell if one is within that margin. Signs are counted likewise. A percentage is null where the mean size is within the margin. Agreement between methods doesn't show that they're right.", "quantities": [{"quantity": "adsorption energy, in eV", "methods_and_checks": ["Plane-wave PAW DFT, with one adsorbate in a periodic slab's cell. A learned potential proposed the poses, r²SCAN+rVV10 relaxed the best, and the other functionals took its lowest structure, which they relaxed again on metals and left as it was elsewhere, so another form may be lower in them. Each value is for the lowest structure found in which the adsorbate stays whole, counted from the clean slab and the free adsorbate, and is negative for binding. A member that reacted in every start, or in effect in its lowest structure, is missing. Reactions weren't searched for and no barrier was calculated, so a member with no remark on a lower product may be only metastable too. Members can also differ in their cell, as each one's coverage shows, and unlike surfaces in their slab's thickness and in how fully they're ended."], "members": [{"member": "O", "note": "0.7 per nm²; O bonded to the surface's Al at 1.77 Å, with 1 Al–O bond of the slab opened, reaching below the outermost atoms; its class is unchecked against measurements", "r²SCAN+rVV10": -1.33, "rev-vdW-DF2": -1.7, "RPBE-D3": -1.35, "HSE06-D3": -1.12, "ωB97M-V": -1.24}, {"member": "OH", "note": "0.7 per nm²; O bonded to the surface's Al at 1.92 Å; its class is unchecked against measurements", "r²SCAN+rVV10": -1.08, "rev-vdW-DF2": -1.08, "RPBE-D3": -0.88, "HSE06-D3": -0.82, "ωB97M-V": -0.85}, {"member": "H2O", "note": "0.7 per nm²; O bonded to the surface's Al at 1.89 Å, hydrogen-bonded, with 1 Al–F bond of the slab opened; its class is unchecked against measurements", "r²SCAN+rVV10": -1.46, "rev-vdW-DF2": -1.27, "RPBE-D3": -1.08, "HSE06-D3": -1.34, "ωB97M-V": -1.4}], "agreement": {"margin": 0.05, "all methods": {"on_each_member's_sign": {"agree": 3, "disagree": 0}, "on_each_pair's_order": {"agree": 2, "disagree": 1}}, "rev-vdW-DF2 against r²SCAN+rVV10": {"on_each_member's_sign": {"agree": 3, "disagree": 0}, "on_each_pair's_order": {"agree": 2, "disagree": 1}, "mean_difference": -0.06, "mean_absolute_difference_as_percent_of_the_mean_size": 14.5, "mean_absolute_difference_in_changes_between_members_as_percent_of_their_mean_size": 147.4}, "RPBE-D3 against r²SCAN+rVV10": {"on_each_member's_sign": {"agree": 3, "disagree": 0}, "on_each_pair's_order": {"agree": 2, "disagree": 1}, "mean_difference": 0.187, "mean_absolute_difference_as_percent_of_the_mean_size": 15.5, "mean_absolute_difference_in_changes_between_members_as_percent_of_their_mean_size": 105.3}, "HSE06-D3 against r²SCAN+rVV10": {"on_each_member's_sign": {"agree": 3, "disagree": 0}, "on_each_pair's_order": {"agree": 3, "disagree": 0}, "mean_difference": 0.197, "mean_absolute_difference_as_percent_of_the_mean_size": 15.2, "mean_absolute_difference_in_changes_between_members_as_percent_of_their_mean_size": 36.8}, "ωB97M-V against r²SCAN+rVV10": {"on_each_member's_sign": {"agree": 3, "disagree": 0}, "on_each_pair's_order": {"agree": 3, "disagree": 0}, "mean_difference": 0.127, "mean_absolute_difference_as_percent_of_the_mean_size": 9.8, "mean_absolute_difference_in_changes_between_members_as_percent_of_their_mean_size": 44.7}}}]}